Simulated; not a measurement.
{"reaction": "Ru(cyclo[CHCHCHCHN])(EtCp) + SiH(OSiH3)3 → RuH(EtCp) + Si(OSiH3)3(cyclo[NCHCHCHCH])", "site": "SiH(OSiH3)3 stands for a hydride. The surface is silica.", "what": "Exchange. It breaks Ru–N and Si–H, and makes Ru–H and Si–N.", "abbreviations": {"EtCp": "ethylcyclopentadienyl, C7H9"}, "about": "In area-selective deposition, unwanted growth often starts at a few sites or flaws of the surface that should stay bare. This is one first reaction at such a site, of a precursor, a fragment of one, an inhibitor, a co-reactant or a by-product. The second reactant is a small molecule that stands for one site of a surface, and its other groups only cap the bonds that would go on into the solid. It's free in the gas, so it lacks the solid's stiffness, crowding and neighbouring sites, and a cap that bends round and binds can set a value or a trend. Each molecule is taken as a monomer, though some dimerise, as many of Al's do. The entropies and rates are those of two free molecules, so they don't give a chance of sticking to a surface. The reaction was listed by rule, so the same pair may react faster in another way, and its molecules may never have been made. A complex may be held by a cap, and needn't be the lowest. Formulas show which atoms were joined at the start, and no multiple bonds.", "method": {"program": "PySCF 2.15.1, in Gaussian basis sets with density fitting. Elements beyond Kr have scalar-relativistic core potentials, and lighter ones no relativity.", "search": "The learned potential OrbMol-v2 searched each molecule's shapes, conformers and spins. It sought the path from random guesses with the bonds half made, and by drawing the free molecules together, and followed each saddle down on both sides. Isomers of one complex are taken to interconvert freely.", "structures": "The lowest few forms of each molecule and the lowest path's saddles were relaxed in ωB97X-D3(BJ), in def2-TZVP with def2-SVP on C and H. So were that path's intermediates, and the reactants' complex and the deepest one where the potential binds them by over 34 kJ/mol, in one whole spin. That functional also gave the harmonic vibrations (by finite differences), the dipoles, the Mayer bond orders and the Hirshfeld charges, whose free atoms are spherical, spin-restricted Hartree–Fock ones.", "energies": "Single points on those structures in def2-TZVPD, with no counterpoise correction. ωB97M-V is the main method, and each molecule has the spin that is lowest in it. Open shells are unrestricted, and so is a singlet saddle, pair's complex or molecule with a partly filled d shell, where ωB97X-D3(BJ) finds that lower. Those states were tested for stability only in that functional, from which the others start. The d⁰ molecules of Cr, Ru and Os were tested too, unless a doubt says otherwise, but are taken as open shells only where all four functionals prefer that by 8 kJ/mol or more, since exact exchange favours it. Other singlet molecules are restricted and untested. r²SCAN has no exact exchange, and usually puts barriers too low. Spin–orbit coupling is left out, but for the levels of free O, OH and halogen atoms, which are from separate first-order PBE0 runs in our DFT code.", "thermal_terms": "Ideal gases at 1 bar, of rigid rotors with unscaled harmonic vibrations, each in one conformer. The entropy of modes under about 100 cm⁻¹ is damped by Grimme's formula. All the methods share these terms.", "rates": "Transition-state theory from the free reactants over each saddle, with Eckart's tunnelling. That is in series with their meeting, as hard spheres 5 Å across, and with the products' parting, by detailed balance with such a meeting (or for a single product, with its falling apart at kT/h). They're forward rates, in the limit of high pressure, with any complex in a steady state. An error of 10 kJ/mol changes one eightfold at 300 °C. The shared entropies' error can be tenfold too, and isn't in the spread."}, "known_errors": ["Against measurements on small molecules, ωB97M-V missed three of our five marks. Its reaction enthalpies are off by 7 kJ/mol on average (8%) in 27 cases with no transition metal, which passed, and by 20 (24%) in 14 with one, which missed. Its 16 rates of abstraction are off threefold on average, which passed. Its 12 other rates are off twentyfold, and their changes between like cases by 106%, which missed. The worst are its only two of transition metals: Ti(NMe2)4 with NH3 is ten million times too slow, for no known reason, and Fe(CO)4 with H2, which changes spin, 20,000 times too fast. Its 20 activation energies are off by 7 kJ/mol (42%), which missed. In that order CCSD(T), which lacks that Ti case, is off by 6%, 16%, elevenfold, eightfold and 21%. Four more cases have no calculated rate. Nearly all the rates are of silanes and germanes, and none is of Mo, W, Ru, Rh or Ir, nor of an exchange between centres, a silylation, an addition to an oxo or a transfer of O.", "In 47 random cases with a rate, most of them small, a separate search from other random starts gave one over ten times higher in 1 (2%), by 300,000 times, and over ten times lower in 2.", "DFT refines only the potential's lowest saddle for a stage, unless that fails. ", "No site's model was checked against a measurement on a surface. So a small difference between two sites may be chance."], "molecules": {"Ru(cyclo[CHCHCHCHN])(EtCp)": {"spin": "singlet", "reacting_bonds": ["Ru–N 2.18 Å, order 0.42"], "charges_e": ["Ru +0.31"], "dipole_D": 1.69, "symmetry_number": 1}, "SiH(OSiH3)3": {"spin": "singlet", "reacting_bonds": ["Si–H 1.47 Å, order 0.97"], "charges_e": ["Si +0.56"], "dipole_D": 0.9, "symmetry_number": 3}, "RuH(EtCp)": {"spin": "singlet", "reacting_bonds": ["Ru–H 1.66 Å, order 0.91"], "charges_e": ["Ru +0.29"], "dipole_D": 2.0, "symmetry_number": 1}, "Si(OSiH3)3(cyclo[NCHCHCHCH])": {"spin": "singlet", "reacting_bonds": ["Si–N 1.74 Å, order 1.03"], "charges_e": ["Si +0.61"], "dipole_D": 0.4, "symmetry_number": 1}}, "reaction_enthalpy_at_298_K_kJ_mol": {"ωB97M-V": 196.4, "PW6B95-D3(BJ)": 205.8, "PBE0-D3(BJ)": 196.5, "r²SCAN-D4": 193.5, "range": "12.3 kJ/mol, 6% of their mean size", "signs": "agree"}, "of_which_zero_point_kJ_mol": -8.8, "reaction_entropy_at_298_K_J_mol_K": 41.6, "ωB97M-V_reaction_free_energy_at_1_bar_kJ_mol": {"100 °C": 181.5, "200 °C": 178.1, "300 °C": 174.8, "400 °C": 171.6}, "paths": [{"whole_spin": "singlet", "tries": 136, "path": "The lowest found. A lower one may exist.", "stages": [{"imaginary_mode_cm-1": "95i", "enthalpy_over_the_free_reactants_at_298_K_kJ_mol": {"ωB97M-V": 83.9, "PW6B95-D3(BJ)": 84.9, "PBE0-D3(BJ)": 77.6, "r²SCAN-D4": 73.9, "range": "11.0 kJ/mol, 14% of their mean size", "signs": "agree"}, "of_which_zero_point_kJ_mol": 2.7, "entropy_at_298_K_J_mol_K": -224.9, "parting": ["Ru–N 2.83 Å, order 0.00", "Si–H 1.88 Å, order 0.30"], "forming": ["Ru–H 1.69 Å, order 0.58", "Si–N 1.83 Å, order 0.84"], "other_bonds_between_the_two": ["Ru–Si 3.11 Å, order 0.15", "C–Si 2.56 Å, order 0.13"], "charge_on_the_first_reactants_atoms_e": 0.24, "structure_Å": "Ru 0.00 0.00 0.00; C -0.95 3.77 0.65; H -1.11 3.34 -0.35; H -0.02 4.36 0.63; H -1.78 4.47 0.86; C -0.89 2.67 1.71; H -0.68 3.12 2.70; H -1.86 2.17 1.80; C 0.16 1.63 1.44; C 0.23 0.34 2.08; H -0.47 -0.03 2.83; C 1.39 -0.34 1.59; H 1.73 -1.33 1.90; C 2.02 0.50 0.63; H 2.93 0.27 0.07; C 1.25 1.71 0.53; H 1.47 2.55 -0.13; C 0.18 -0.83 -2.27; H 0.90 -0.39 -2.95; C 0.47 -1.73 -1.18; H 1.43 -2.19 -0.94; C -0.78 -2.03 -0.60; H -1.01 -2.81 0.13; N -1.82 -1.58 -1.48; C -1.21 -0.79 -2.39; H -1.80 -0.18 -3.07; Si -3.51 -1.37 2.52; H -2.86 -2.71 2.46; H -3.06 -0.70 3.77; H -4.98 -1.54 2.57; O -3.01 -0.41 1.28; Si -3.00 -0.77 -0.33; H -1.59 0.48 -0.31; O -4.00 -2.10 -0.21; Si -4.29 -3.32 -1.26; H -3.19 -4.33 -1.23; H -4.45 -2.83 -2.66; H -5.55 -3.99 -0.84; O -3.82 0.32 -1.23; Si -3.80 1.96 -1.33; H -5.07 2.38 -1.96; H -2.67 2.41 -2.18; H -3.69 2.57 0.02"}], "lowest_complexes_found": [{"what": "the products' complex", "enthalpy_over_the_free_reactants_at_298_K_kJ_mol": {"ωB97M-V": -59.5, "PW6B95-D3(BJ)": -46.6, "PBE0-D3(BJ)": -69.3, "r²SCAN-D4": -79.0, "range": "32.4 kJ/mol, 51% of their mean size", "signs": "agree"}, "entropy_at_298_K_J_mol_K": -193.3, "parting": ["Ru–N 3.98 Å, order 0.00", "Si–H 3.05 Å, order 0.03"], "forming": ["Ru–H 1.59 Å, order 0.85", "Si–N 1.74 Å, order 1.03"], "other_bonds_between_the_two": ["Ru–Si 2.15 Å, order 0.94", "Ru–H 1.69 Å, order 0.43", "Ru–H 1.69 Å, order 0.42"], "charge_on_the_first_reactants_atoms_e": -0.02}, {"what": "the reactants' complex", "enthalpy_over_the_free_reactants_at_298_K_kJ_mol": {"ωB97M-V": -33.0, "PW6B95-D3(BJ)": -32.7, "PBE0-D3(BJ)": -30.2, "r²SCAN-D4": -29.2, "range": "3.8 kJ/mol, 12% of their mean size", "signs": "agree"}, "entropy_at_298_K_J_mol_K": -189.0, "parting": ["Ru–N 2.17 Å, order 0.37", "Si–H 1.46 Å, order 0.97"], "forming": ["Ru–H 3.30 Å, order 0.00", "Si–N 2.94 Å, order 0.03"], "charge_on_the_first_reactants_atoms_e": 0.14}]}], "rates": {"°C": [100, 200, 300, 400], "log10_rate_constant_cm3_per_molecule_and_s": {"ωB97M-V": [-35.1, -29.3, -25.7, -24.1], "PW6B95-D3(BJ)": [-36.4, -30.3, -26.4, -24.2], "PBE0-D3(BJ)": [-35.1, -29.3, -25.6, -23.6], "r²SCAN-D4": [-34.7, -29.0, -25.3, -23.3], "range": [1.7, 1.3, 1.1, 0.9]}, "ωB97M-V_log10_chance_per_collision": [-25.4, -19.7, -16.2, -14.5], "ωB97M-V_limited_at_300_°C_by": "the products' parting, so this is only a ceiling, and the need to line up can make the real rate far lower", "ωB97M-V_tunnelling_factor_at_the_highest_saddle": [1.0, 1.0, 1.0, 1.0]}, "doubts": ["Some of these results are doubtful; see the notes after them."], "notes_on_the_results": {"doubts": ["DFT didn't confirm the potential's lowest saddle for a stage of the singlet path, so the one given is from its next, which was up to 39 kJ/mol higher."]}, "run_times": ["search over shapes, conformers and spins, with the learned potential OrbMol-v2, 2 runs (25 to 26 atoms): 154 to 200 s each on 16 vCPUs (AMD EPYC).", "ωB97X-D3(BJ) relaxations and vibrations, and single points in four functionals, in PySCF, 2 runs (17 to 26 atoms): 1,118 to 8,035 s each on 8 vCPUs (AMD EPYC).", "search over shapes, conformers and spins, with the learned potential OrbMol-v2, 2 runs (17 to 18 atoms): 73 to 103 s each on 4 vCPUs (AMD EPYC).", "ωB97X-D3(BJ) relaxations and vibrations, and single points in four functionals, in PySCF, 2 runs (18 to 25 atoms): 2,517 to 5,003 s each on 16 vCPUs (AMD EPYC, Intel Xeon).", "search for a reaction's path, with the learned potential OrbMol-v2 (43 atoms): 4,164 s on 16 vCPUs (AMD EPYC).", "a saddle search in PySCF, with no result as it passed its time limit: 60,004 s on 32 vCPUs (AMD EPYC).", "ωB97X-D3(BJ) saddle search and vibrations, and single points in four functionals, in PySCF (43 atoms): 56,898 s on 60 vCPUs (AMD EPYC).", "ωB97X-D3(BJ) relaxation of a complex, its vibrations, and single points in four functionals, in PySCF, 2 runs (43 atoms): 12,818 to 27,191 s each on 32 vCPUs (AMD EPYC, Intel Xeon)."]}